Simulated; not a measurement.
{"property": "ideal tensile strength", "host": "W", "host_structure": "bcc", "load": "tension along [1 0 0]", "guest": "Mg on 1 of 16 W sites", "cell": "W15Mg", "series": ["The ideal strength of bcc W in tension along [1 0 0], with a guest on 1 of 16 W sites", "The ideal strength of bcc W in tension along [1 0 0], by its share of Mg on W sites"], "definition": "The crystal is stretched along [1 0 0], which is z, with its atoms and the other five stresses relaxed. The x axis is along [0 1 0]. The guests form an ordered, neutral superlattice, whether or not so much would dissolve. Its planes of guests can set the peak, so a random solution's strength may be quite different. The ideal strength is the first peak of the true stress against the engineering strain, along a path that keeps the cell's periodicity and the symmetry that the load leaves. It is an upper bound for a crystal with no defects, and real ones usually fail far below it.", "method": "r²SCAN, PBEsol and RPBE each relaxed the crystal and followed its own path, in VASP 6.6.1 (a patched build), in a cell of 16 atoms with 432 k-points and Methfessel–Paxton smearing of 0.2 eV. All values are from plane waves to 600 eV and the PAW datasets W_sv_GW and Mg. Stresses were corrected for the basis's Pulay stress. An optimiser of ours relaxed whatever the load's symmetry leaves free, until what was left should change the stress by about 1% or 0.02 GPa, though a point, even the peak, can be some 6% high where the crystal is about to give way. The highest point was then nudged, within that symmetry, and relaxed again more tightly. A fall of under 2% or 0.12 GPa isn't counted as a peak. The peak is the highest calculated point, so its strain can be off by half a step, and its stress can be about 2% low. The runs had no spin, and at the highest stress a start from parallel moments found no lower state. With no load, the cell was also relaxed from a shake, which found nothing over 0.015 eV lower. The pure host's path, on its own usual k-mesh, was tested near its highest stress, and further back if it was unstable there. The test took the phonons by finite displacements (Phonopy), at the 32 wavevectors of a supercell of 32 atoms with 216 k-points, and long waves in every direction from the elastic constants under that stress. It misses instabilities at other wavevectors, and any that has healed by that strain. Wavevectors are in the conventional cell's reciprocal vectors. There is no spin–orbit coupling, zero-point motion or temperature.", "known_errors": "Values of this sort haven't been checked against measurements. In a sample of cases, a finer k-mesh with less smearing moved most peaks by under 1%, but several metals' by up to 7%. Where a curve pauses, the mesh can also decide whether that pause counts as the first peak, and so change the value severalfold. Single points in a second code, our DFT code, on the same structures gave most peak stresses within 2%, and all over 1 GPa within 6%. A metal's first slope is less certain than its peak. In tests of a metal with a guest, the finer mesh moved changes from the pure host of under 20% by up to 2 percentage points, so a smaller change means little.", "peak_stress_GPa": {"r2SCAN": 27.9, "PBEsol": 26.0, "RPBE": 23.7}, "agreement": "The methods span 4.2 GPa, or 16% of their mean size.", "strain_at_the_peak_percent": {"r2SCAN": 15.0, "PBEsol": 15.0, "RPBE": 15.0}, "how_the_path_ends": {"r2SCAN, PBEsol and RPBE": "The stress passes through a smooth peak."}, "earlier_instability": "Whether a distortion that the path forbids sets in earlier wasn't tested. In r²SCAN, in the pure host, no tested phonon or long wave is clearly unstable at a strain of 12.5%, where the stress is 96% of its highest.", "pure_host_peak_stress_on_the_same_k_points_GPa": {"r2SCAN": 32.3, "PBEsol": 29.8, "RPBE": 27.4}, "change_from_the_pure_host_percent": {"r2SCAN": -13.7, "PBEsol": -13.0, "RPBE": -13.6}, "agreement_on_the_change": "The methods agree on the sign. They span 0.7 percentage points, or 5% of their mean size.", "unstrained_crystal": {"space_group": "Pm-3m (221)", "conventional_cell_to_which_the_indices_refer_as_a_mean_over_the_supercell": {"r2SCAN": {"a_ang": 3.168}, "PBEsol": {"a_ang": 3.154}, "RPBE": {"a_ang": 3.197}}, "volume_that_the_guest_adds_good_to_about_1_r2SCAN_ang3": 0.2, "structure_r2SCAN": {"cell_ang": [[0.0, 6.335, 0.0], [6.335, 0.0, 0.0], [0.0, 0.0, -6.335]], "atoms_ang": ["W 1.599 4.736 -4.736", "W 4.736 1.599 -4.736", "W 0.000 0.000 -3.168", "W 1.599 1.599 -1.599", "W 3.168 0.000 0.000", "W 0.000 3.168 0.000", "W 1.599 1.599 -4.736", "W 3.168 3.168 -3.168", "W 4.736 1.599 -1.599", "W 1.599 4.736 -1.599", "W 3.168 3.168 0.000", "W 4.736 4.736 -4.736", "W 0.000 3.168 -3.168", "W 3.168 0.000 -3.168", "W 4.736 4.736 -1.599", "Mg 0.000 0.000 0.000"]}}, "path_r2SCAN": {"columns": ["strain_percent", "stress_GPa", "energy_meV_per_atom", "volume_change_percent", "strain_along_x_percent", "strain_along_y_percent", "the_W–W_bond_that_stretches_most_ang"], "rows": ["0.0 | 0.03 | 0.0 | 0.0 | 0.0 | 0.0 | 3.199", "1.0 | 3.69 | 1.8 | 0.4 | -0.3 | -0.3 | 3.234", "2.5 | 8.75 | 11.0 | 1.1 | -0.7 | -0.7 | 3.288", "5.0 | 16.1 | 41.5 | 2.1 | -1.4 | -1.4 | 3.377", "7.5 | 21.6 | 87.1 | 3.1 | -2.1 | -2.1 | 3.468", "10.0 | 25.0 | 142.4 | 3.8 | -2.9 | -2.9 | 3.558", "12.5 | 26.9 | 202.8 | 4.4 | -3.7 | -3.7 | 3.648", "15.0 | 27.9 | 265.7 | 4.9 | -4.5 | -4.5 | 3.745", "17.5 | 27.5 | 328.0 | 5.2 | -5.4 | -5.4 | 3.841", "20.0 | 25.9 | 387.1 | 5.2 | -6.4 | -6.4 | 3.91"]}, "path_PBEsol_strain_percent_and_stress_GPa": "0.0 0.0; 1.0 3.68; 2.5 8.66; 5.0 15.7; 7.5 20.9; 10.0 24.1; 12.5 25.7; 15.0 26.0; 17.5 25.1", "path_RPBE_strain_percent_and_stress_GPa": "0.0 -0.01; 1.0 3.25; 2.5 7.76; 5.0 14.2; 7.5 19.0; 10.0 21.8; 12.5 23.2; 15.0 23.7; 17.5 23.2", "at_the_highest_stress_r2SCAN": {"space_group": "P4/mmm (123)", "stresses_xx_yy_zz_yz_xz_xy_GPa_tension_positive": [-0.01, -0.01, 27.9, 0.0, 0.0, 0.0], "bonds_in_the_cell_with_their_lengths_unstrained_and_here_ang": ["4 W–W: 3.20 to 3.75", "2 W–Mg: 3.17 to 3.64", "6 W–W: 3.17 to 3.64", "4 W–W: 3.14 to 3.54", "8 W–W: 2.73 to 2.84", "16 W–W: 2.75 to 2.84", "8 W–Mg: 2.77 to 2.85", "4 more sets", "12 W–W: 3.17 to 3.03", "4 W–Mg: 3.17 to 3.03", "8 W–W: 3.20 to 3.04"], "structure": {"cell_ang": [[0.0, 6.052, 0.0], [6.052, 0.0, 0.0], [0.0, 0.0, -7.285]], "atoms_ang": ["W 1.518 4.534 -5.413", "W 4.534 1.518 -5.413", "W 0.000 0.000 -3.643", "W 1.518 1.518 -1.873", "W 3.026 0.000 0.000", "W 0.000 3.026 0.000", "W 1.518 1.518 -5.413", "W 3.026 3.026 -3.643", "W 4.534 1.518 -1.873", "W 1.518 4.534 -1.873", "W 3.026 3.026 0.000", "W 4.534 4.534 -5.413", "W 0.000 3.026 -3.643", "W 3.026 0.000 -3.643", "W 4.534 4.534 -1.873", "Mg 0.000 0.000 0.000"]}}, "run_times": ["r²SCAN relaxation of the crystal, in VASP, 2 runs (1 atoms): 32 to 237 s each on 16 vCPUs (AMD EPYC).", "r²SCAN relaxations of the crystal with its guest, in VASP (16 atoms): 990 s on 32 vCPUs (Intel Xeon).", "r²SCAN relaxations along the path, in VASP, 3 runs (16 atoms): 1,372 to 1,812 s each on 32 vCPUs (AMD EPYC).", "r²SCAN relaxations along the path, in VASP, 2 runs (1 atoms): 268 to 558 s each on 16 vCPUs (AMD EPYC, Intel Xeon).", "r²SCAN phonons and stiffness of the unstrained crystal, in VASP (32 atoms): 3,227 s on 32 vCPUs (AMD EPYC).", "r²SCAN phonons and stiffness of the strained crystal, in VASP (32 atoms): 3,021 s on 32 vCPUs (AMD EPYC).", "r²SCAN single point at the peak, and a trial of moments, in VASP (16 atoms): 981 s on 32 vCPUs (AMD EPYC).", "PBEsol relaxation of the crystal, in VASP (16 atoms): 257 s on 32 vCPUs (AMD EPYC).", "PBEsol relaxations along the path, in VASP, 2 runs (16 atoms): 686 to 1,351 s each on 32 vCPUs (AMD EPYC).", "PBEsol relaxation of the crystal, in VASP (1 atoms): 34 s on 16 vCPUs (Intel Xeon).", "PBEsol relaxations along the path, in VASP (1 atoms): 265 s on 16 vCPUs (AMD EPYC).", "RPBE relaxation of the crystal, in VASP (16 atoms): 252 s on 32 vCPUs (AMD EPYC).", "RPBE relaxations along the path, in VASP, 2 runs (16 atoms): 1,288 to 1,345 s each on 32 vCPUs (AMD EPYC).", "RPBE relaxation of the crystal, in VASP (1 atoms): 74 s on 16 vCPUs (AMD EPYC).", "RPBE relaxations along the path, in VASP (1 atoms): 141 s on 16 vCPUs (Intel Xeon)."]}